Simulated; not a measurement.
{"reaction": "AlH(CH3)2 + O → Al(CH3)2 + OH", "what": "Abstraction in the gas: O takes H from Al.", "about": "One reaction of two uncharged molecules in the gas. The first is a precursor for atomic layer or chemical vapour deposition, a fragment of one or the product of its earlier exchanges, and the other a co-reactant, etchant, by-product or radical that it may meet. Such reactions run where doses overlap, and are only analogues of those on a surface. The reaction was listed by rule, so the same pair may react faster in another way, and its molecules may never have been made. Each is taken as a monomer, though some, such as BH3 and many of Al's, dimerise. Formulas show which atoms are joined, and no multiple bonds.", "method": {"program": "PySCF 2.15.1, in Gaussian basis sets with density fitting. Elements beyond Kr have scalar-relativistic core potentials, and lighter ones no relativity.", "search": "The learned potential OrbMol-v2 searched each molecule's shapes, conformers and spins. It sought the path from random guesses with the bonds half made, and by drawing the free molecules together, and followed each saddle down on both sides. Isomers of one complex are taken to interconvert freely.", "structures": "The lowest few forms of each molecule and the lowest path's saddles were relaxed in ωB97X-D3(BJ), in def2-TZVP with def2-SVP on C and H. So were that path's intermediates, and the reactants' complex and the deepest one where the potential binds them by over 34 kJ/mol, in one whole spin. That functional also gave the harmonic vibrations (by finite differences), the dipoles, the Mayer bond orders and the Hirshfeld charges, whose free atoms are spherical, spin-restricted Hartree–Fock ones.", "energies": "Single points on those structures in def2-TZVPD, with no counterpoise correction. ωB97M-V is the main method, and each molecule has the spin that is lowest in it. Open shells are unrestricted, and so is a singlet saddle, pair's complex or molecule with a partly filled d shell, where ωB97X-D3(BJ) finds that lower. Those states were tested for stability only in that functional, from which the others start. The d⁰ molecules of Cr, Ru and Os were tested too, unless a doubt says otherwise, but are taken as open shells only where all four functionals prefer that by 8 kJ/mol or more, since exact exchange favours it. Other singlet molecules are restricted and untested. r²SCAN has no exact exchange, and usually puts barriers too low. Spin–orbit coupling is left out, but for the levels of free O, OH and halogen atoms, which are from separate first-order PBE0 runs in our DFT code.", "CCSD(T)": "On restricted Hartree–Fock orbitals with a frozen core, in def2-TZVPP, plus MP2's change on going to def2-QZVPP. It isn't extrapolated to a complete basis. Transition metals' outer s and p shells, and the d shells of Ga to Br and In to I, are correlated in these valence bases with no counterpoise correction, which overbinds their saddles and complexes (by up to 26 kJ/mol, or 39%, in a few tests in MP2).", "thermal_terms": "Ideal gases at 1 bar, of rigid rotors with unscaled harmonic vibrations, each in one conformer. The entropy of modes under about 100 cm⁻¹ is damped by Grimme's formula. All the methods share these terms."}, "known_errors": ["Against measurements on small molecules, ωB97M-V missed three of our five marks. Its reaction enthalpies are off by 7 kJ/mol on average (8%) in 27 cases with no transition metal, which passed, and by 20 (24%) in 14 with one, which missed. Its 16 rates of abstraction are off threefold on average, which passed. Its 12 other rates are off twentyfold, and their changes between like cases by 106%, which missed. The worst are its only two of transition metals: Ti(NMe2)4 with NH3 is ten million times too slow, for no known reason, and Fe(CO)4 with H2, which changes spin, 20,000 times too fast. Its 20 activation energies are off by 7 kJ/mol (42%), which missed. In that order CCSD(T), which lacks that Ti case, is off by 6%, 16%, elevenfold, eightfold and 21%. Four more cases have no calculated rate. Nearly all the rates are of silanes and germanes, and none is of Mo, W, Ru, Rh or Ir, nor of an exchange between centres, a silylation, an addition to an oxo or a transfer of O.", "In 47 random cases with a rate, most of them small, a separate search from other random starts gave one over ten times higher in 1 (2%), by 300,000 times, and over ten times lower in 2.", "DFT refines only the potential's lowest saddle for a stage, unless that fails. "], "molecules": {"AlH(CH3)2": {"spin": "singlet", "reacting_bonds": ["Al–H 1.59 Å, order 0.94"], "charges_e": ["Al +0.55"], "dipole_D": 0.75, "symmetry_number": 2}, "O": {"spin": "triplet", "dipole_D": 0.0, "symmetry_number": 1}, "Al(CH3)2": {"spin": "doublet", "charges_e": ["Al +0.37"], "dipole_D": 0.54, "symmetry_number": 2}, "OH": {"spin": "doublet", "reacting_bonds": ["O–H 0.98 Å, order 0.99"], "charges_e": ["O -0.17"], "dipole_D": 1.75, "symmetry_number": 1}}, "reaction_enthalpy_at_298_K_kJ_mol": {"ωB97M-V": -66.3, "PW6B95-D3(BJ)": -75.9, "PBE0-D3(BJ)": -86.5, "r²SCAN-D4": -93.9, "CCSD(T)": -67.2, "range": "27.6 kJ/mol, 35% of their mean size", "signs": "agree"}, "of_which_zero_point_kJ_mol": 3.0, "reaction_entropy_at_298_K_J_mol_K": 16.5, "ωB97M-V_reaction_free_energy_at_1_bar_kJ_mol": {"100 °C": -72.5, "200 °C": -74.3, "300 °C": -76.0, "400 °C": -77.6}, "paths": [{"whole_spin": "triplet", "tries": 64, "path": "The lowest found, which DFT didn't confirm whole, so it has no rate. A lower one may exist.", "stages": [{"no_saddle_in_DFT": "On the potential the free reactants can fall together into the products' complex with no barrier. ωB97X-D3(BJ) single points at 16 places on that approach, from +1 to +3 kJ/mol over those molecules in their lowest spins, rise by 56 kJ/mol, so there may be a barrier of up to about that, but a search from their top found no saddle of this reaction."}], "lowest_complexes_found": [{"what": "the products' complex", "enthalpy_over_the_free_reactants_at_298_K_kJ_mol": {"ωB97M-V": -272.5, "PW6B95-D3(BJ)": -284.7, "PBE0-D3(BJ)": -291.9, "r²SCAN-D4": -317.1, "range": "44.6 kJ/mol, 15% of their mean size", "signs": "agree"}, "entropy_at_298_K_J_mol_K": -96.1, "parting": ["Al–H 2.38 Å, order 0.04"], "forming": ["O–H 0.96 Å, order 0.95"], "other_bonds_between_the_two": ["Al–O 1.72 Å, order 1.15"], "charge_on_the_first_reactants_atoms_e": 0.42, "spin_on_them": 1.91}, {"what": "the reactants' complex", "enthalpy_over_the_free_reactants_at_298_K_kJ_mol": {"ωB97M-V": -156.1, "PW6B95-D3(BJ)": -164.3, "PBE0-D3(BJ)": -163.2, "r²SCAN-D4": -196.0, "range": "39.9 kJ/mol, 23% of their mean size", "signs": "agree"}, "entropy_at_298_K_J_mol_K": -100.4, "parting": ["Al–H 1.59 Å, order 0.94"], "forming": ["O–H 2.80 Å, order 0.00"], "other_bonds_between_the_two": ["Al–O 1.75 Å, order 1.08"], "charge_on_the_first_reactants_atoms_e": 0.3, "spin_on_them": 1.03}]}], "notes_on_the_results": {"doubts": ["At 100 °C and 1 bar a complex's free energy in ωB97M-V is 164 kJ/mol under both the free reactants' and the products'. So once collisions have cooled it the pair can be held there."]}, "run_times": ["search over shapes, conformers and spins, with the learned potential OrbMol-v2, 3 runs (2 to 10 atoms): 9 to 23 s each on 4 vCPUs (AMD EPYC, Intel Xeon).", "ωB97X-D3(BJ) relaxations and vibrations, and single points in four functionals, in PySCF, 4 runs (1 to 10 atoms): 5 to 219 s each on 4 vCPUs (AMD EPYC).", "search for a reaction's path, with the learned potential OrbMol-v2 (11 atoms): 148 s on 16 vCPUs (AMD EPYC).", "ωB97X-D3(BJ) single points along a path, and a saddle search from its top, in PySCF (11 atoms): 714 s on 4 vCPUs (AMD EPYC).", "ωB97X-D3(BJ) relaxation of a complex, its vibrations, and single points in four functionals, in PySCF, 2 runs (11 atoms): 324 to 430 s each on 4 vCPUs (AMD EPYC).", "CCSD(T) in a triple-zeta basis, and MP2 in that and a quadruple-zeta one, in PySCF, 3 runs (1 to 10 atoms): 5 to 158 s each on 4 vCPUs (AMD EPYC).", "CCSD(T) in a triple-zeta basis, and MP2 in that and a quadruple-zeta one, in PySCF (9 atoms): 197 s on 8 vCPUs (AMD EPYC)."]}